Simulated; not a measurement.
{"reaction": "RhCp + SiH2Cl2 → Rh(SiH2Cl)CpCl", "what": "Oxidative addition in the gas: the metal inserts into the Si–Cl bond of SiH2Cl2.", "abbreviations": {"Cp": "cyclopentadienyl, C5H5"}, "about": "One reaction of two uncharged molecules in the gas. The first is a precursor for atomic layer or chemical vapour deposition, a fragment of one or the product of its earlier exchanges, and the other a co-reactant, etchant, by-product or radical that it may meet. Such reactions run where doses overlap, and are only analogues of those on a surface. The reaction was listed by rule, so the same pair may react faster in another way, and its molecules may never have been made. Each is taken as a monomer, though some, such as BH3 and many of Al's, dimerise. Formulas show which atoms are joined, and no multiple bonds.", "method": {"program": "PySCF 2.15.1, in Gaussian basis sets with density fitting. Elements beyond Kr have scalar-relativistic core potentials, and lighter ones no relativity.", "search": "The learned potential OrbMol-v2 searched each molecule's shapes, conformers and spins. It sought the path from random guesses with the bonds half made, and by drawing the free molecules together, and followed each saddle down on both sides. Isomers of one complex are taken to interconvert freely.", "structures": "The lowest few forms of each molecule and the lowest path's saddles were relaxed in ωB97X-D3(BJ), in def2-TZVP with def2-SVP on C and H. So were that path's intermediates, and the reactants' complex and the deepest one where the potential binds them by over 34 kJ/mol, in one whole spin. That functional also gave the harmonic vibrations (by finite differences), the dipoles, the Mayer bond orders and the Hirshfeld charges, whose free atoms are spherical, spin-restricted Hartree–Fock ones.", "energies": "Single points on those structures in def2-TZVPD, with no counterpoise correction. ωB97M-V is the main method, and each molecule has the spin that is lowest in it. Open shells are unrestricted, and so is a singlet saddle, pair's complex or molecule with a partly filled d shell, where ωB97X-D3(BJ) finds that lower. Those states were tested for stability only in that functional, from which the others start. The d⁰ molecules of Cr, Ru and Os were tested too, unless a doubt says otherwise, but are taken as open shells only where all four functionals prefer that by 8 kJ/mol or more, since exact exchange favours it. Other singlet molecules are restricted and untested. r²SCAN has no exact exchange, and usually puts barriers too low. Spin–orbit coupling is left out, but for the levels of free O, OH and halogen atoms, which are from separate first-order PBE0 runs in our DFT code.", "CCSD(T)": "On restricted Hartree–Fock orbitals with a frozen core, in def2-TZVPP, plus MP2's change on going to def2-QZVPP. It isn't extrapolated to a complete basis. Transition metals' outer s and p shells, and the d shells of Ga to Br and In to I, are correlated in these valence bases with no counterpoise correction, which overbinds their saddles and complexes (by up to 26 kJ/mol, or 39%, in a few tests in MP2).", "thermal_terms": "Ideal gases at 1 bar, of rigid rotors with unscaled harmonic vibrations, each in one conformer. The entropy of modes under about 100 cm⁻¹ is damped by Grimme's formula. All the methods share these terms.", "rates": "Transition-state theory from the free reactants over each saddle, with Eckart's tunnelling. That is in series with their meeting, as hard spheres 5 Å across, and with the products' parting, by detailed balance with such a meeting (or for a single product, with its falling apart at kT/h). They're forward rates, in the limit of high pressure, with any complex in a steady state. An error of 10 kJ/mol changes one eightfold at 300 °C. The shared entropies' error can be tenfold too, and isn't in the spread."}, "known_errors": ["Against measurements on small molecules, ωB97M-V missed three of our five marks. Its reaction enthalpies are off by 7 kJ/mol on average (8%) in 27 cases with no transition metal, which passed, and by 20 (24%) in 14 with one, which missed. Its 16 rates of abstraction are off threefold on average, which passed. Its 12 other rates are off twentyfold, and their changes between like cases by 106%, which missed. The worst are its only two of transition metals: Ti(NMe2)4 with NH3 is ten million times too slow, for no known reason, and Fe(CO)4 with H2, which changes spin, 20,000 times too fast. Its 20 activation energies are off by 7 kJ/mol (42%), which missed. In that order CCSD(T), which lacks that Ti case, is off by 6%, 16%, elevenfold, eightfold and 21%. Four more cases have no calculated rate. Nearly all the rates are of silanes and germanes, and none is of Mo, W, Ru, Rh or Ir, nor of an exchange between centres, a silylation, an addition to an oxo or a transfer of O.", "In 47 random cases with a rate, most of them small, a separate search from other random starts gave one over ten times higher in 1 (2%), by 300,000 times, and over ten times lower in 2.", "DFT refines only the potential's lowest saddle for a stage, unless that fails. "], "molecules": {"RhCp": {"spin": "triplet", "other_spins_over_it_kJ_mol": {"singlet, as one determinant that mixes spins (⟨S²⟩ is 1.01 in ωB97M-V), so the pure spin's gap can be twice this": {"ωB97M-V": 27.8, "PW6B95-D3(BJ)": 25.3, "PBE0-D3(BJ)": 26.3, "r²SCAN-D4": 24.7}}, "charges_e": ["Rh +0.23"], "dipole_D": 1.63, "symmetry_number": 5}, "SiH2Cl2": {"spin": "singlet", "reacting_bonds": ["Si–Cl 2.04 Å, order 1.18"], "charges_e": ["Si +0.35"], "dipole_D": 1.23, "symmetry_number": 2}, "Rh(SiH2Cl)CpCl": {"spin": "singlet", "reacting_bonds": ["Rh–Si 2.31 Å, order 0.90", "Rh–Cl 2.26 Å, order 0.84"], "charges_e": ["Rh +0.29"], "dipole_D": 5.64, "symmetry_number": 1}}, "the_parted_bond_in_the_product": "Si–Cl 2.92 Å, order 0.11", "reaction_enthalpy_at_298_K_kJ_mol": {"ωB97M-V": -145.8, "PW6B95-D3(BJ)": -157.9, "PBE0-D3(BJ)": -166.5, "r²SCAN-D4": -201.6, "CCSD(T)": -184.8, "range": "55.8 kJ/mol, 33% of their mean size", "signs": "agree"}, "of_which_zero_point_kJ_mol": 6.0, "reaction_entropy_at_298_K_J_mol_K": -161.0, "ωB97M-V_reaction_free_energy_at_1_bar_kJ_mol": {"100 °C": -84.6, "200 °C": -67.1, "300 °C": -49.6, "400 °C": -32.1}, "paths": [{"whole_spin": "singlet", "tries": 96, "path": "The lowest found. A lower one may exist.", "stages": [{"no_barrier": "On the potential the free reactants can fall together into an intermediate with both the old and the new bonds with no barrier. ωB97X-D3(BJ) single points at 20 places on that approach, from +48 to -144 kJ/mol over those molecules in their lowest spins, show none over 4 kJ/mol, though one between two of them wouldn't show, and that functional and basis tend to bind more than ωB97M-V does."}, {"saddle_between": "an intermediate with both the old and the new bonds and the product, by descents on the potential, whose saddle is like this one", "imaginary_mode_cm-1": "139i", "enthalpy_over_the_free_reactants_at_298_K_kJ_mol": {"ωB97M-V": -112.3, "PW6B95-D3(BJ)": -125.0, "PBE0-D3(BJ)": -127.2, "r²SCAN-D4": -156.5, "CCSD(T)": -144.2, "range": "44.2 kJ/mol, 33% of their mean size", "signs": "agree"}, "of_which_zero_point_kJ_mol": 3.8, "entropy_at_298_K_J_mol_K": -178.1, "parting": ["Si–Cl 2.35 Å, order 0.60"], "forming": ["Rh–Si 2.25 Å, order 0.79", "Rh–Cl 2.39 Å, order 0.53"], "other_bonds_between_the_two": ["Rh–Cl 2.47 Å, order 0.42"], "charge_on_the_first_reactants_atoms_e": 0.19, "structure_Å": "Rh 0.00 0.00 0.00; C -0.74 -0.28 2.19; H -1.20 -1.20 2.56; C 0.60 0.06 2.25; H 1.40 -0.52 2.70; C 0.78 1.32 1.53; H 1.72 1.86 1.43; C -0.50 1.80 1.14; H -0.72 2.75 0.64; C -1.43 0.75 1.40; H -2.50 0.76 1.19; Cl -1.42 -1.25 -1.47; Si 0.01 0.47 -2.20; H -0.02 -0.12 -3.55; H -0.11 1.94 -2.43; Cl 1.94 -0.25 -1.52"}]}, {"whole_spin": "triplet", "tries": 112, "path": "The lowest found. A lower one may exist.", "stages": [{"no_barrier": "On the potential the free reactants can fall together into the product with no barrier. ωB97X-D3(BJ) single points at 22 places on that approach, from -7 to -117 kJ/mol over those molecules in their lowest spins, show none over 4 kJ/mol, though one between two of them wouldn't show, and that functional and basis tend to bind more than ωB97M-V does."}], "lowest_complexes_found": [{"what": "the reactants' complex", "enthalpy_over_the_free_reactants_at_298_K_kJ_mol": {"ωB97M-V": -119.8, "PW6B95-D3(BJ)": -125.7, "PBE0-D3(BJ)": -141.6, "r²SCAN-D4": -172.9, "range": "53.1 kJ/mol, 38% of their mean size", "signs": "agree"}, "entropy_at_298_K_J_mol_K": -149.1, "parting": ["Si–Cl 2.08 Å, order 1.08"], "forming": ["Rh–Si 2.29 Å, order 0.84", "Rh–Cl 3.39 Å, order 0.06"], "other_bonds_between_the_two": ["Rh–H 1.62 Å, order 0.61"], "charge_on_the_first_reactants_atoms_e": 0.22, "spin_on_them": 1.85}]}], "rates": {"whole_spin": "triplet", "no_saddle": "The methods enter only by the reaction's free energy, so their agreement says nothing of the rate's error.", "°C": [100, 200, 300, 400], "log10_rate_constant_cm3_per_molecule_and_s": {"hard spheres": [-9.6, -9.5, -9.5, -9.4]}, "ωB97M-V_log10_chance_per_collision": [0.0, 0.0, 0.0, 0.0], "ωB97M-V_limited_at_300_°C_by": "the reactants' meeting, so this is only a ceiling, and the need to line up can make the real rate far lower"}, "doubts": ["A single product has to lose its energy in collisions, so at a reactor's low pressure the rate can be far lower, or the product may fall apart in another way.", "Some of these results are doubtful; see the notes after them."], "notes_on_the_results": {"doubts": ["The rate is the triplet path's, which the products in their lowest spins can reach only by a change of spin. That crossing wasn't calculated, and can make it far slower, unless they can first form in that spin at little cost."]}, "run_times": ["search over shapes, conformers and spins, with the learned potential OrbMol-v2, 3 runs (5 to 16 atoms): 13 to 166 s each on 4 vCPUs (AMD EPYC, Intel Xeon).", "ωB97X-D3(BJ) relaxations and vibrations, and single points in four functionals, in PySCF (11 atoms): 617 s on 8 vCPUs (AMD EPYC).", "ωB97X-D3(BJ) relaxations and vibrations, and single points in four functionals, in PySCF (5 atoms): 66 s on 4 vCPUs (AMD EPYC).", "ωB97X-D3(BJ) relaxations and vibrations, and single points in four functionals, in PySCF, 2 runs (16 atoms): 1,112 to 3,146 s each on 16 vCPUs (AMD EPYC).", "search for a reaction's path, with the learned potential OrbMol-v2, 2 runs (16 atoms): 380 to 679 s each on 16 vCPUs (AMD EPYC).", "ωB97X-D3(BJ) single points along a path, in PySCF, 2 runs (16 atoms): 1,128 to 2,551 s each on 8 vCPUs (AMD EPYC).", "ωB97X-D3(BJ) saddle search and vibrations, and single points in four functionals, in PySCF (16 atoms): 1,610 s on 8 vCPUs (AMD EPYC).", "CCSD(T) in a triple-zeta basis, and MP2 in that and a quadruple-zeta one, in PySCF, 2 runs (16 atoms): 4,229 to 6,835 s each on 32 vCPUs (AMD EPYC).", "ωB97X-D3(BJ) relaxation of a complex, its vibrations, and single points in four functionals, in PySCF (16 atoms): 3,911 s on 8 vCPUs (AMD EPYC).", "CCSD(T) in a triple-zeta basis, and MP2 in that and a quadruple-zeta one, in PySCF (11 atoms): 3,381 s on 16 vCPUs (AMD EPYC).", "CCSD(T) in a triple-zeta basis, and MP2 in that and a quadruple-zeta one, in PySCF (5 atoms): 63 s on 4 vCPUs (AMD EPYC)."]}